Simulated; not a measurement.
{"property": "ideal shear strength", "host": "BaZrO3", "host_structure": "cubic perovskite", "load": "shear on (0 0 1) along [1 0 0]", "series": ["Ideal strengths of cubic perovskite BaZrO3", "The ideal strength of cubic perovskite crystals in shear on (0 0 1) along [1 0 0]"], "definition": "The crystal's (0 0 1) planes, whose normal is z, are sheared evenly towards [1 0 0], which is x, with its atoms and the other five stresses relaxed. The ideal strength is the first peak of the true stress against the engineering strain, along a path that keeps the cell's periodicity and the symmetry that the load leaves. It is an upper bound for a crystal with no defects, and real ones usually fail far below it.", "method": "r²SCAN, PBEsol and RPBE each relaxed the crystal and followed its own path, in VASP 6.6.1 (a patched build), in a cell of 5 atoms with 256 k-points and Gaussian smearing of 0.07 eV. All values are from plane waves to 600 eV and the PAW datasets Ba_sv_GW, Zr_sv_GW and O_GW_new. Stresses were corrected for the basis's Pulay stress. An optimiser of ours relaxed whatever the load's symmetry leaves free, until what was left should change the stress by about 1% or 0.02 GPa, though a point, even the peak, can be some 6% high where the crystal is about to give way. The highest point was then nudged, within that symmetry, and relaxed again more tightly. A fall of under 2% or 0.03 GPa isn't counted as a peak. The peak is the highest calculated point, so its strain can be off by half a step, and its stress can be about 2% low. HSE06 is a single point at r²SCAN's peak, on 54 k-points. Its stress is the slope of its energy along that path, with r²SCAN's change to the finer mesh added, so it only estimates its own peak. The runs had no spin. r²SCAN's path was tested near its highest stress, and further back if it was unstable there. The test took the phonons by finite displacements (Phonopy), at the 4 wavevectors of a supercell of 20 atoms with 24 k-points, and long waves in every direction from the elastic constants under that stress. It misses instabilities at other wavevectors, and any that has healed by that strain. Wavevectors are in the conventional cell's reciprocal vectors. A long wave's stiffness isn't given where a phonon at Γ is imaginary. Gaps are those on the k-mesh. There is no spin–orbit coupling, zero-point motion or temperature.", "known_errors": "On the cases calculated so far, the main method missed its check against published measurements, most of them taken from abstracts or at second hand: a crystal's lowest limit in shear differed from the stress at an indenter's first pop-in by 38% (1.9 GPa) at the median of 22 crystals, and was the higher in 12, and the order was right in 83% of the pairs whose measurements differ by over 30%. In a sample of cases, a finer k-mesh with less smearing moved most peaks by under 1%, but several metals' by up to 7%. Where a curve pauses, the mesh can also decide whether that pause counts as the first peak, and so change the value severalfold. Single points in a second code, our DFT code, on the same structures gave most peak stresses within 2%, and all over 1 GPa within 6%. Where PBEsol's peak was estimated in the same way as HSE06's, as a test, it missed that functional's own by 1% at the median, but by over 10% in a few cases.", "peak_stress_GPa": {"r2SCAN": 28.2, "PBEsol": 27.7, "RPBE": 23.8, "HSE06": 28.1}, "agreement": "The methods span 4.4 GPa, or 16% of their mean size.", "strain_at_the_peak_percent": {"r2SCAN": 35.0, "PBEsol": 35.0, "RPBE": 31.5}, "how_the_path_ends": {"r2SCAN, PBEsol and RPBE": "The stress passes through a smooth peak."}, "earlier_instability": "In r²SCAN the path becomes unstable at about 13.9% strain and 13.1 GPa, which is 46% of its highest stress, by a soft phonon at Γ. Beyond that the crystal would leave this path. It may fail there, or turn into a less symmetric form that carries more, which wasn't followed.", "peak_stress_over_modulus_under_this_load_r2SCAN": 0.31, "unstrained_crystal": {"space_group": "Pm-3m (221)", "conventional_cell_to_which_the_indices_refer": {"r2SCAN": {"a_ang": 4.205}, "PBEsol": {"a_ang": 4.182}, "RPBE": {"a_ang": 4.261}}, "modulus_under_this_load_from_the_elastic_constants_r2SCAN_GPa": 91, "the_same_from_a_parabola_through_the_path's_first_three_points_r2SCAN_GPa": 91, "structure_r2SCAN": {"cell_ang": [[4.205, 0.0, 0.0], [0.0, 4.205, 0.0], [0.0, 0.0, 4.205]], "atoms_ang": ["Ba 0.000 0.000 0.000", "Zr 2.103 2.103 2.103", "O 2.103 2.103 0.000", "O 0.000 2.103 2.103", "O 2.103 0.000 2.103"]}}, "path_r2SCAN": {"columns": ["strain_percent", "stress_GPa", "energy_meV_per_atom", "volume_change_percent", "strain_along_z_percent", "the_Ba–O_bond_that_stretches_most_ang", "gap_eV"], "rows": ["0.0 | 0.0 | 0.0 | 0.0 | 0.0 | 2.974 | 3.72", "1.4 | 1.27 | 0.8 | 0.0 | 0.0 | 2.995 | 3.66", "3.5 | 3.19 | 5.2 | 0.0 | 0.0 | 3.026 | 3.56", "7.0 | 6.43 | 20.8 | 0.0 | 0.1 | 3.079 | 3.38", "10.5 | 9.76 | 47.2 | 0.1 | 0.2 | 3.133 | 3.14", "14.0 | 13.2 | 84.6 | 0.2 | 0.3 | 3.188 | 2.87", "17.5 | 16.7 | 133.6 | 0.3 | 0.7 | 3.244 | 2.56", "21.0 | 20.2 | 194.5 | 0.6 | 1.4 | 3.302 | 2.23", "24.5 | 23.5 | 267.5 | 1.0 | 2.3 | 3.362 | 1.88", "28.0 | 26.2 | 351.6 | 1.7 | 3.8 | 3.428 | 1.54", "31.5 | 27.9 | 443.8 | 2.8 | 6.0 | 3.5 | 1.24", "35.0 | 28.2 | 539.9 | 4.3 | 8.8 | 3.58 | 1.01", "38.5 | 27.1 | 633.3 | 6.2 | 12.2 | 3.669 | 0.86"]}, "tests_of_stability_r2SCAN": {"columns": ["strain_percent", "lowest_phonon"], "rows": ["14.0 | 0.22i THz at Γ", "17.5 | 2.02i THz at Γ", "21.0 | 3.99i THz at Γ", "31.5 | 9.82i THz at Γ"]}, "path_PBEsol_strain_percent_and_stress_GPa": "0.0 0.0; 1.4 1.2; 3.5 3.0; 7.0 6.04; 10.5 9.17; 14.0 12.4; 17.5 15.8; 21.0 19.1; 24.5 22.4; 28.0 25.2; 31.5 27.1; 35.0 27.7; 38.5 26.9", "path_RPBE_strain_percent_and_stress_GPa": "0.0 0.0; 1.4 1.14; 3.5 2.86; 7.0 5.75; 10.5 8.71; 14.0 11.7; 17.5 14.8; 21.0 17.8; 24.5 20.6; 28.0 22.7; 31.5 23.8; 35.0 23.5; 38.5 21.9", "at_the_highest_stress_r2SCAN": {"space_group": "P2/m (10)", "stresses_xx_yy_zz_yz_xz_xy_GPa_tension_positive": [0.0, -0.03, 0.02, 0.0, 28.2, 0.0], "bonds_in_the_cell_with_their_lengths_unstrained_and_here_ang": ["2 Ba–O: 2.97 to 3.58", "2 Zr–O: 2.10 to 2.40", "4 Ba–O: 2.97 to 3.19", "2 Zr–O: 2.10 to 2.10", "4 Ba–O: 2.97 to 2.91", "2 Zr–O: 2.10 to 2.02", "2 Ba–O: 2.97 to 2.62"], "structure": {"cell_ang": [[4.034, 0.0, 0.0], [0.0, 4.2, 0.0], [1.472, 0.0, 4.577]], "atoms_ang": ["Ba 0.000 0.000 0.000", "Zr 2.753 2.100 2.288", "O 2.017 2.100 0.000", "O 0.736 2.100 2.288", "O 2.753 0.000 2.288"]}}, "gaps_there_on_HSE06's_mesh_eV": {"HSE06": 1.91, "r2SCAN": 1.0}, "run_times": ["r²SCAN relaxation of the crystal, in VASP (5 atoms): 113 s on 16 vCPUs (AMD EPYC).", "r²SCAN relaxations along the path, in VASP (5 atoms): 811 s on 16 vCPUs (AMD EPYC).", "HSE06 single point at the peak, in VASP (5 atoms): 552 s on 32 vCPUs (AMD EPYC).", "r²SCAN single point at the peak, in VASP (5 atoms): 34 s on 16 vCPUs (AMD EPYC).", "r²SCAN phonons and stiffness of the unstrained crystal, in VASP (20 atoms): 229 s on 32 vCPUs (AMD EPYC).", "r²SCAN phonons and stiffness of the strained crystal, in VASP, 4 runs (20 atoms): 781 to 1,175 s each on 32 vCPUs (AMD EPYC, Intel Xeon).", "PBEsol relaxation of the crystal, in VASP (5 atoms): 33 s on 16 vCPUs (AMD EPYC).", "PBEsol relaxations along the path, in VASP (5 atoms): 295 s on 16 vCPUs (AMD EPYC).", "RPBE relaxation of the crystal, in VASP (5 atoms): 22 s on 16 vCPUs (Intel Xeon).", "RPBE relaxations along the path, in VASP (5 atoms): 474 s on 16 vCPUs (Intel Xeon)."]}